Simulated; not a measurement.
{"formula": "Ba3YScS6", "space_group": "R-3c", "property": "surface energy and band edges", "of": {"face": "(0 1 -1 2)", "terminations": ["half a plane of S, with Ba at 0.76 Å beneath it as cut", "half a plane of S, with S at 0.75 Å and BaY at 1.41 Å beneath it as cut"]}, "method": {"name": "r²SCAN+rVV10 on a slab", "program": "dft"}, "notes": ["The cut leaves half of one plane on each side, and a face that ends in a whole plane can have very different values.", "The cut breaks 11.9 Ba–S (3.15 to 3.32 Å), 3.0 Sc–S (2.59 Å) and 3.0 Y–S (2.76 Å) bonds per nm², for the two new faces together.", "The slab's two sides differ, so its energy and stress are their means, and any pair of numbers is in the order of the terminations.", "The slab is bare and stoichiometric. A learned potential (PET-OMat) chose its cut.", "The remaining notes are on the crystal's structure and ground state.", "The gap in r²SCAN+rVV10 is typically 20 to 30% too narrow, by our tests."], "caution": "Some of these results are doubtful; see the notes after them.", "structure": {"cell": {"a": 12.074, "c": 13.773}, "sites": [["Ba", "18e", 0.377, 0, 0.25], ["Y", "6a", 0, 0, 0.25], ["Sc", "6b", 0, 0, 0], ["S", "36f", 0.0244, 0.1798, 0.3847]], "relaxed_in": "r²SCAN+rVV10", "starting_structure": "a guess, made by putting other elements into another crystal's structure, and relaxing or resizing it with learned potentials", "slab": {"atoms": 66, "thickness_A": 17.3, "surface_cell": {"a": 8.35, "b": 12.07, "gamma": 90.0}}}, "values": {"mean_surface_energy_J_per_m2": null, "ionisation_energy_eV": null, "electron_affinity_eV": null}, "ground_state": {"method": "r²SCAN+rVV10", "program": "dft", "energy_above_hull_meV_per_atom": 0, "magnetic_order": "none"}, "notes_on_the_results": {"notes": ["As cut, the slab has an electric field inside, from a polar cut or from charge that passes between its sides, and it wasn't relaxed. Another termination of this face needn't have one. Such a field tilts a slab's levels, and makes its energy depend on its thickness. So its figures are unreliable, and none is given as a value."], "on_the_method": {"known_error": "None applies, since it gives no value."}}, "run_times": {"this_property": ["The learned potential PET-OMat, first guess at the structure, which DFT may not use (22 atoms): 9 s on 4 vCPUs (AMD EPYC).", "The learned potential PET-OMat, screening and relaxations of candidate slabs, 6 runs: from 53 s (at most 128 atoms, 1 face) to 3.6 min (at most 128 atoms, 12 faces) on 16 vCPUs, summing to 15 min.", "r²SCAN+rVV10 relaxation in a fixed cell, 6 runs (4 k-points, cell with vacuum): from 21 s (44 atoms, 4 steps) to 1.7 min (110 atoms, 6 steps) on 16 vCPUs (AMD EPYC), summing to 4.6 min.", "r²SCAN+rVV10 single point, 22 runs: from 11 s (44 atoms, 2 k-points, cell with vacuum) to 6.5 min (110 atoms, 25 k-points, cell with vacuum) on 16 vCPUs (AMD EPYC), summing to 31 min.", "r²SCAN+rVV10 single point, 5 runs (22 atoms): from 19 s (3×3×3 k-mesh) to 32 s (32 k-points) on 4 vCPUs, summing to 2.0 min.", "r²SCAN+rVV10 single point with band energies, 3 runs (cell with vacuum): from 65 s (66 atoms, 6 k-points, bands at 17 k-points) to 2.7 min (110 atoms, 4 k-points, bands at 14 k-points) on 16 vCPUs (AMD EPYC), summing to 5.2 min.", "r²SCAN+rVV10 single point with band energies (22 atoms, 3×3×3 k-mesh, bands at 1 k-point): 19 s on 4 vCPUs (AMD EPYC).", "HSE06 single point with band energies (22 atoms, 3×3×3 k-mesh, bands at 3 k-points): 40 s on 16 vCPUs (AMD EPYC).", "HSE06 single point, 3 runs (cell with vacuum): from 50 s (44 atoms, 2 k-points) to 2.2 min (66 atoms, 2 k-points) on 16 vCPUs (AMD EPYC), summing to 4.3 min.", "Together these used 16 vCPU-hours.", "These runs were for 8 cuts of its faces together."]}}